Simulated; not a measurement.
{"property": "how strain changes a point defect's energies", "host": "wurtzite AlN", "formula": "AlN", "defect": "C on a site of N paired with Zr on a site of Al", "symbol": "C_N–Zr_Al", "method": "Plane-wave PAW DFT, in a supercell of 300 sites with one k-point at Γ, Gaussian smearing of 0.01 eV and no symmetry, at 0 K and without vibrations, dispersion or spin–orbit coupling. Each charge starts from its own lowest site, structure and spin, which a search of many sites, rebonded shapes and random moves had found in r²SCAN and HSE06, without strain and with an older build. HSE06 relaxed the atoms to 0.005 eV/Å without strain, and to 0.01 at each strain of the series. DD-r²SCAN and r²SCAN each moved the atoms again, without strain. Each method has its own lattice and elastic constants, and its cutoff's middle is 510 eV in HSE06, 570 eV in DD-r²SCAN and 570 eV in r²SCAN. DD-r²SCAN is a dielectric-dependent global hybrid on r²SCAN, whose 23.6% of exact exchange is the inverse of r²SCAN's optical permittivity. G₀W₀ gives only the slope of the host's gap, on r²SCAN's orbitals and lattice and among 6×6×2 k-points, and warned that its gap or screening isn't converged. Each relaxed cell was searched for lower electronic states, with an open shell's net spin held. A strained one starts from the unstrained structure and magnetic order, so another form may come lower under strain. Dipoles come from the stress less the perfect supercell's, averaged over the defect's own symmetry. Charged formation energies have Kumagai and Oba's correction, with r²SCAN's static permittivity and its slope in the strain. Their dipoles take the band edge's own slope, in place of the program's estimated offset.", "known_error": "Against measurements, and as a share of their mean size, HSE06 missed the volumes of 12 dopants in Si, Ge, GaAs and diamond by 20% on average, the pressure shifts of 16 levels in Si, Ge, GaAs and InP by 19%, and the traceless dipoles of 6 defects in Si and diamond by 26%, with every clear sign right. Most of those levels' shifts are largely the band's own. No other host was checked, and so no oxide or nitride.", "definitions": "Strain and stress are positive in tension. The conventional cell's a lies along x and its b in the plane of x and y, and tensors are listed as xx, yy, zz, yz, xz and xy. The elastic dipole is minus the formation energy's slope in the strain, with the atoms' chemical potentials fixed. The relaxation volume is that energy's slope in the pressure, where 1 Å³ is 6.24 meV/GPa. It's the crystal's change of volume at a fixed number of sites. An atom's listed neighbours are only its nearest, and may leave out bonds that are over about a tenth longer. A charged defect's values depend on where its electrons go, and have the Fermi level tied to the valence band's top unless they name the conduction band. Where a strain splits either edge, dipoles and slopes take its mean, while the series takes the highest valence state and the lowest conduction one. Under biaxial strain the crystal is a film on the named plane with a free face, and under uniaxial stress a bar along the named direction with free sides, both by linear elasticity. Slopes are for the printed orientation under each equivalent plane or direction. The series takes at each sign the one that lowers the energy most, as if the defect could turn. Each charge is oriented and turned by itself, so the difference of two charges' printed slopes needn't be a level's. The values hold only for the printed form and its copies under the host's symmetry. Any form on an unlike site or along an unlike bond (basal instead of along c, or the reverse) wasn't strained, though it can lie close in energy and have slopes of the other sign.", "notes": ["By the search it can also take the charge +3 and +4, at which it wasn't strained."], "host_crystal": {"space_group": "P6_3mc", "a_b_c_Å": {"HSE06": [3.105, 3.105, 4.968], "DD-r²SCAN": [3.094, 3.094, 4.951], "r²SCAN": [3.107, 3.107, 4.979]}, "volume_per_atom_Å3": {"HSE06": 10.37, "DD-r²SCAN": 10.26, "r²SCAN": 10.41}, "bulk_modulus_GPa": {"HSE06": 212, "DD-r²SCAN": 220, "r²SCAN": 210}, "elastic_constants_in_HSE06_GPa": {"C11": 406, "C12": 140, "C13": 110, "C33": 381, "C44": 123, "C66": 133}, "band_gap_eV": {"HSE06": 5.62, "DD-r²SCAN": 6.79, "r²SCAN": 4.91}, "gap_under_pressure_meV_per_GPa": {"HSE06": 43.7, "DD-r²SCAN": 43.8, "r²SCAN": 42.1, "G₀W₀": 47.5}, "dipole_to_add_per_unit_charge_for_the_conduction_band_in_HSE06_eV": [12.2, 12.2, 4.4, 0.0, 0.0, 0.0]}, "states": [{"charge": 1, "net_spin_μB": 1, "structure_in_HSE06": {"point_group_within_0.04_Å": "3m", "in_words": "One Zr has 3 N at 2.04 Å and 1 C at 2.10 Å, and lies on a site of Al, which in the perfect crystal has 4 neighbours at a mean 1.89 Å. One C has 3 Al at 1.97 Å and 1 Zr at 2.10 Å, and lies 0.19 Å from a site of N, which in the perfect crystal has 4 neighbours at a mean 1.89 Å. The largest moments, in μB, are 0.50 on C and 0.18 on Zr.", "nearest_atoms_Å": ["Zr 0.00 0.00 -1.05", "C 0.00 0.00 1.05", "Al 0.00 -1.93 1.48", "Al 1.67 0.96 1.48", "Al -1.67 0.96 1.48", "N 0.00 -1.94 -1.65", "N 1.68 0.97 -1.65", "N -1.68 0.97 -1.65"]}, "Bader_charges_and_volumes_in_HSE06": "Zr +2.27 e and 11.5 Å³; C -2.21 e and 17.6 Å³; the perfect host's Al +2.48 e and 3.7 Å³; the perfect host's N -2.48 e and 17.0 Å³", "elastic_dipole_eV": {"HSE06": [16.0, 16.0, 12.8, 0.0, 0.0, 0.0], "DD-r²SCAN": [17.0, 17.0, 13.5, 0.0, 0.0, 0.0], "r²SCAN": [16.3, 16.3, 13.2, 0.0, 0.0, 0.0]}, "relaxation_volume_Å3": {"HSE06": 11.2, "DD-r²SCAN": 11.4, "r²SCAN": 11.6}, "relaxation_volume_with_the_Fermi_level_at_the_conduction_band_Å3": {"HSE06": 18.2, "DD-r²SCAN": 18.4, "r²SCAN": 18.3}, "slopes_of_the_formation_energy": {"meV_per_%_of_biaxial_strain": {"(0 0 1)": {"HSE06": -247, "DD-r²SCAN": -263, "r²SCAN": -252}}, "meV_per_%_of_strain_under_uniaxial_stress": {"[1 0 0], [1 1 0], [0 1 0]": {"HSE06": -88, "DD-r²SCAN": -94, "r²SCAN": -90}}}}, {"charge": 0, "net_spin_μB": 0, "structure_in_HSE06": {"point_group_within_0.1_Å": "3m", "in_words": "One Zr has 1 C at 2.04 Å and 3 N at 2.06 Å, and lies on a site of Al, which in the perfect crystal has 4 neighbours at a mean 1.89 Å. One C has 3 Al at 1.92 Å and 1 Zr at 2.04 Å, and lies on a site of N, which in the perfect crystal has 4 neighbours at a mean 1.89 Å.", "nearest_atoms_Å": ["Zr 0.00 0.00 -1.02", "C 0.00 0.00 1.02", "Al 0.00 -1.84 1.58", "Al 1.59 0.92 1.58", "Al -1.59 0.92 1.58", "N 0.00 -1.98 -1.58", "N 1.72 0.99 -1.58", "N -1.72 0.99 -1.58"]}, "Bader_charges_and_volumes_in_HSE06": "Zr +2.23 e and 11.4 Å³; C -2.70 e and 18.6 Å³", "elastic_dipole_eV": {"HSE06": [19.0, 19.0, 9.2, 0.0, 0.0, 0.0], "DD-r²SCAN": [20.0, 20.0, 9.7, 0.0, 0.0, 0.0], "r²SCAN": [19.1, 19.1, 9.4, 0.0, 0.0, 0.0]}, "relaxation_volume_Å3": {"HSE06": 11.6, "DD-r²SCAN": 11.7, "r²SCAN": 11.8}, "slopes_of_the_formation_energy": {"meV_per_%_of_biaxial_strain": {"(0 0 1)": {"HSE06": -327, "DD-r²SCAN": -346, "r²SCAN": -330}}, "meV_per_%_of_strain_under_uniaxial_stress": {"[1 0 0], [1 1 0], [0 1 0]": {"HSE06": -116, "DD-r²SCAN": -123, "r²SCAN": -118}}}}, {"charge": -1, "net_spin_μB": 1, "structure_in_HSE06": {"point_group_within_0.04_Å": "m", "in_words": "One Zr has 3 N at 2.09 to 2.13 Å, 1 C at 2.15 Å and 3 Al at 2.91 to 3.00 Å, and lies 0.25 Å from a site of Al, which in the perfect crystal has 4 neighbours at a mean 1.89 Å. One C has 3 Al at 1.89 to 1.90 Å and 1 Zr at 2.15 Å, and lies on a site of N, which in the perfect crystal has 4 neighbours at a mean 1.89 Å. The largest moments, in μB, are 0.48 on Zr.", "nearest_atoms_Å": ["Zr -0.02 -0.01 -1.07", "C 0.02 0.01 1.07", "Al 0.03 -1.79 1.65", "Al -1.54 0.92 1.65", "Al 1.59 0.92 1.64", "N 0.08 -2.06 -1.48", "N -1.74 1.10 -1.48", "N 1.79 1.03 -1.51", "Al 0.02 -1.83 -3.35", "Al -1.57 0.93 -3.35", "Al 1.66 0.96 -3.37"]}, "Bader_charges_and_volumes_in_HSE06": "Zr +1.93 e and 12.6 Å³; C -2.81 e and 19.2 Å³", "elastic_dipole_eV": {"HSE06": [24.3, 26.3, 4.3, -0.5, -0.9, -1.7], "DD-r²SCAN": [25.8, 27.8, 4.5, -0.6, -1.1, -1.7], "r²SCAN": [24.3, 26.2, 4.5, -0.8, -1.3, -1.6]}, "relaxation_volume_Å3": {"HSE06": 13.2, "DD-r²SCAN": 13.4, "r²SCAN": 13.3}, "relaxation_volume_with_the_Fermi_level_at_the_conduction_band_Å3": {"HSE06": 6.2, "DD-r²SCAN": 6.4, "r²SCAN": 6.6}, "slopes_of_the_formation_energy": {"meV_per_%_of_biaxial_strain": {"(0 0 1)": {"HSE06": -482, "DD-r²SCAN": -511, "r²SCAN": -480}}, "meV_per_%_of_strain_under_uniaxial_stress": {"[1 0 0], [1 1 0]": {"HSE06": -158, "DD-r²SCAN": -169, "r²SCAN": -160}, "[0 1 0]": {"HSE06": -196, "DD-r²SCAN": -208, "r²SCAN": -195}}}}], "levels": [{"transition": "(+1/0)", "above_the_valence_band_eV": {"HSE06": 1.12, "DD-r²SCAN": 1.69, "r²SCAN": 0.67}, "growth_of_its_distance_from_the_valence_band_meV_per_GPa": {"HSE06": 2, "DD-r²SCAN": 2, "r²SCAN": 2}, "growth_of_its_distance_from_the_conduction_band_meV_per_GPa": {"HSE06": 41, "DD-r²SCAN": 42, "r²SCAN": 41}}, {"transition": "(0/-1)", "notes": ["In r²SCAN it lies outside the gap."], "above_the_valence_band_eV": {"HSE06": 5.47, "DD-r²SCAN": 6.06, "r²SCAN": 4.91}, "growth_of_its_distance_from_the_valence_band_meV_per_GPa": {"HSE06": 10, "DD-r²SCAN": 10, "r²SCAN": 10}, "growth_of_its_distance_from_the_conduction_band_meV_per_GPa": {"HSE06": 34, "DD-r²SCAN": 34, "r²SCAN": 33}}], "agreement_of_the_methods": "Each of the defect's volumes and slopes has 3 methods. Of the 15 that aren't close to zero, they agree on every sign, and their range is a median 6% of the largest size. They agree on the order of the charges' volumes.", "series_in_HSE06": {"hydrostatic_pressure": {"volume_change_%": [-1.5, 0.0, 1.5], "pressure_GPa": [3.27, 0.0, -3.08], "band_gap_eV": [5.761, 5.623, 5.485], "charge_+1": {"change_in_formation_energy_meV": [226, 0, -219], "the_same_at_the_conduction_band_meV": [365, 0, -356], "mean_distance_from_Zr_to_its_3_nearest_N_Å": [2.029, 2.035, 2.042], "mean_distance_from_C_to_its_3_nearest_Al_Å": [1.963, 1.973, 1.984]}, "charge_0": {"change_in_formation_energy_meV": [233, 0, -226], "mean_distance_from_Zr_to_its_1_nearest_C_Å": [2.033, 2.039, 2.045], "mean_distance_from_C_to_its_3_nearest_Al_Å": [1.91, 1.919, 1.929]}, "charge_-1": {"change_in_formation_energy_meV": [263, 0, -258], "mean_distance_from_Zr_to_its_3_nearest_N_Å": [2.093, 2.101, 2.11], "mean_distance_from_C_to_its_3_nearest_Al_Å": [1.888, 1.896, 1.905]}, "(+1/0)_above_the_valence_band_eV": [1.129, 1.123, 1.115], "(0/-1)_above_the_valence_band_eV": [5.498, 5.468, 5.437]}, "biaxial_strain_on_(0 0 1)": {"strain_%": [-2.0, -1.0, 0.0, 1.0, 2.0], "stress_GPa": [-10.51, -5.05, 0.0, 4.65, 8.92], "volume_change_per_unit_strain": 1.42, "band_gap_eV": [6.014, 5.84, 5.623, 5.405, 5.189], "rise_of_the_valence_top_beyond_its_mean_slope_meV": [28, -2, 0, -4, -15], "charge_+1": {"change_in_formation_energy_meV": [511, 242, 0, -251, -508], "the_same_at_the_conduction_band_meV": [902, 459, 0, -468, -942], "mean_distance_from_Zr_to_its_3_nearest_N_Å": [2.018, 2.026, 2.035, 2.045, 2.055], "mean_distance_from_C_to_its_3_nearest_Al_Å": [1.939, 1.957, 1.973, 1.99, 2.006]}, "charge_0": {"change_in_formation_energy_meV": [666, 330, 0, -324, -640], "mean_distance_from_Zr_to_its_1_nearest_C_Å": [2.026, 2.032, 2.039, 2.046, 2.053], "mean_distance_from_C_to_its_3_nearest_Al_Å": [1.893, 1.906, 1.919, 1.933, 1.946]}, "charge_-1": {"change_in_formation_energy_meV": [940, 485, 0, -476, -939], "mean_distance_from_Zr_to_its_3_nearest_N_Å": [2.074, 2.087, 2.101, 2.115, 2.13], "mean_distance_from_C_to_its_3_nearest_Al_Å": [1.876, 1.886, 1.896, 1.908, 1.92]}, "(+1/0)_above_the_valence_band_eV": [1.278, 1.211, 1.123, 1.05, 0.991], "(0/-1)_above_the_valence_band_eV": [5.742, 5.623, 5.468, 5.316, 5.168]}, "uniaxial_stress_along_[1 0 0]_unless_another_is_named": {"strain_%": [-1.0, 0.0, 1.0], "stress_GPa": [-3.53, 0.0, 3.35], "volume_change_per_unit_strain": 0.51, "band_gap_eV": [5.698, 5.623, 5.544], "charge_+1": {"change_in_formation_energy_meV": [85, 0, -90], "the_same_at_the_conduction_band_meV": [160, 0, -169], "mean_distance_from_Zr_to_its_3_nearest_N_Å": [2.032, 2.035, 2.039], "mean_distance_from_C_to_its_3_nearest_Al_Å": [1.968, 1.973, 1.979]}, "charge_0": {"change_in_formation_energy_meV": [114, 0, -118], "mean_distance_from_Zr_to_its_1_nearest_C_Å": [2.037, 2.039, 2.041], "mean_distance_from_C_to_its_3_nearest_Al_Å": [1.915, 1.919, 1.924]}, "charge_-1": {"direction": ["[1 0 0]", null, "[0 1 0]"], "change_in_formation_energy_meV": [154, 0, -196], "mean_distance_from_Zr_to_its_3_nearest_N_Å": [2.096, 2.101, 2.106], "mean_distance_from_C_to_its_3_nearest_Al_Å": [1.892, 1.896, 1.9]}, "(+1/0)_above_the_valence_band_eV": [1.152, 1.123, 1.095], "(0/-1)_above_the_valence_band_eV": [5.507, 5.468, 5.389]}}, "run_times": ["HSE06 relaxation and search for lower states of the perfect supercell, in the DFT code (300 atoms): 30 s on one H100.", "HSE06 relaxation and search for lower states, in the DFT code, 3 runs (300 atoms): 34 to 56 s each on one H100.", "HSE06 relaxations and searches for lower states under strain of the perfect supercell, in the DFT code, 4 runs (300 atoms): 50 to 97 s each on one H200.", "HSE06 relaxations and searches for lower states under strain, in the DFT code, 3 runs (300 atoms): 208 to 324 s each on one H100.", "DD-r²SCAN relaxation and search for lower states of the perfect supercell, in the DFT code (300 atoms): 43 s on one H200.", "DD-r²SCAN relaxation and search for lower states, in the DFT code, 3 runs (300 atoms): 44 to 70 s each on one H100.", "r²SCAN relaxation and search for lower states of the perfect supercell, in the DFT code (300 atoms): 66 s on 16 vCPUs (AMD EPYC).", "r²SCAN relaxation and search for lower states, in the DFT code, 3 runs (300 atoms): 178 to 293 s each on 16 vCPUs (AMD EPYC 9755)."]}